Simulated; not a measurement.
{"material": "P-4m2 AlInAs₂(100) [zincblende (110)] on P2₁/m ZrS₃(001)", "family": "junctions of semiconductors and insulators", "design": {"substrate": "ZrS3", "film": "AlInAs2", "fit": 1}, "method": "One abrupt interface between two stoichiometric slabs in vacuum, at 0 K, with the film strained to the substrate. Indices are on the axes of each space group's standard setting. Each crystal was relaxed beforehand in r²SCAN+rVV10 in VASP. The learned potential PET-MAD ranked its faces and endings, and with D3 chose the arrangement, and but for magnetic metals and some other magnets set the film's thinning and inner displacements and each slab's far face, which DFT holds as they are. r²SCAN+rVV10 in our DFT code (PAW, 480 eV, dipole correction) relaxed up to 6 Å on each side of the interface, and the same atoms of each slab alone, for up to three pairs of endings. The values are those of the pair with the highest work of separation less the cost of its two cuts, which is the potential's less what the bare slabs gain in DFT. Band edges are those of the unstrained bulk crystals in HSE06, plus any spin–orbit shift from r²SCAN in VASP, lined up by the atoms' potentials in each slab's middle, and followed to the interface along any field there.", "check_against_measurements": {"summary": "The valence offsets were compared with published measurements on 103 pairs, whatever face was measured, and the conduction offsets on 40, many of them derived from measured gaps. They were 0.91 and 0.93 eV off (root mean square). Half of the valence offsets were within 0.38 eV, but 19 missed by over 1 eV, and the worst by 3.9 eV. Sorted afterwards, those with a face that is said to be made neutral by a partly filled plane, or with a warning of a field, did no better than predicting no change, and those with a gap of over 6 eV were about 1.2 eV off. The work and the dipole are unchecked. About a fifth of the library was added after this comparison: most of its magnets, ordered alloys and semimetals, every crystal of over 24 atoms, and those with Pr, Nd or a noble gas.", "properties": {"valence offset": {"bar": "missed, with a mean error in a change of 0.92 eV, against a bar of 0.35 and 1.76 for predicting no change", "least_change_taken_as_resolved": "0.95 eV"}, "conduction offset": {"bar": "missed, with a mean error in a change of 0.70 eV, against a bar of 0.35 and 1.42 for predicting no change", "least_change_taken_as_resolved": "0.95 eV"}}}, "warnings": ["Under this face, AlInAs₂'s ordered cell has planes with unlike shares of In and Al, where a random alloy's are alike. So its bare levels and the values belong to this ordering and ending, and needn't be the alloy's.", "AlInAs₂ is a small ordered cell, which stands for a crystal whose mixed atoms are usually disordered. Its gap and band edges may differ from a random one's by a few tenths of an eV.", "Nothing tests how far the two crystals would react in time, or whether this interface could be grown. Other faces, endings or oxygen contents can give very different values."], "substrate": {"formula": "ZrS3", "space_group": "P2_1/m", "lattice_lengths_A": [5.143, 3.637, 9.022], "face": "(001)", "cells_in_the_ending": 1, "outer_planes_before_relaxing": "S₂, Zr at 1.6 Å, S at 2.5 Å", "on_the_relaxed_bare_face": "each element's outermost atom lies at a depth of 0.0 Å for S and 1.6 Å for Zr", "hse06_gap_eV": 1.97, "r2scan_rvv10_gap_without_spin_orbit_coupling_eV": 1.43, "spin_orbit_coupling_included": true, "bare_ionisation_energy_eV": 6.61, "bare_electron_affinity_eV": 4.64}, "film": {"formula": "AlInAs2", "space_group": "P-4m2", "lattice_lengths_A": [4.14, 4.14, 5.898], "face": "(100)", "cells_in_the_ending": 1, "outer_planes_before_relaxing": "InAs, AlAs at 2.1 Å", "on_the_relaxed_bare_face": "each element's outermost atom lies at a depth of 0.0 Å for As, 0.6 Å for In and 2.2 Å for Al", "note": "The lattice lengths are the unstrained crystal's, and the bare levels the strained film's.", "hse06_gap_eV": 1.4, "r2scan_rvv10_gap_without_spin_orbit_coupling_eV": 1.22, "spin_orbit_coupling_included": true, "bare_ionisation_energy_eV": 5.35, "bare_electron_affinity_eV": 3.95}, "fit": "3 cells of AlInAs₂(100) on 4 of ZrS₃(001), with [011] along [010], in 74.8 Å² and 168 atoms; the film is strained by +1.4% and +0.7% in the plane and −0.6% along its normal", "values": {"valence_offset_eV": 1.35, "conduction_offset_eV": 0.78, "work_of_separation_J_per_m2": 0.24, "shortest_distance_across_A": 3.38, "interface_dipole_eV": 0.09, "alignment": "staggered (type II), with the lower conduction edge in ZrS₃ and the higher valence edge in AlInAs₂"}, "standard_errors": {}, "definitions": {"valence_offset_eV": "The film's valence edge less the substrate's.", "conduction_offset_eV": "The film's conduction edge less the substrate's.", "work_of_separation_J_per_m2": "The energy to part the interface into two relaxed slabs, with the film still strained.", "shortest_distance_across_A": "The shortest distance between an atom of the substrate and one of the film.", "interface_dipole_eV": "How far joining raises the film's levels against the substrate's, from where a common vacuum level puts them."}, "search": ["the learned potential PET-MAD, with D3's dispersion, relaxed 32 placings of 2 pairs of endings, and has a work of separation of 0.23 J/m² for this one", "ZrS₃ ends, before relaxing and in one cell of its face, in S₂, Zr at 1.6 Å, S at 2.5 Å", "AlInAs₂ ends, before relaxing and in one cell of its face, in InAs, AlAs at 2.1 Å", "AlInAs₂'s indices are on its ordered cell's axes, and its (100) is the (110) face of its parent zincblende"], "other_endings": ["in the same DFT with AlInAs₂ ending in AlAs, InAs at 2.1 Å, which ranks 0.03 J/m² behind: valence offset +1.15 eV, conduction offset +0.58 eV, dipole +0.02 eV and work of separation 0.21 J/m², with a bare ionisation energy of 5.48 eV for AlInAs₂ and As–S nearest across (its joined cell's furthest atom, of Al, moved 0.61 Å)"], "bonding": "shortest distance across 3.38 Å (As–S, the film's atom first); contacts within 1.17 times their covalent radii and 0.7 Å of both atoms' shortest: none", "structure": {"cell_A": [[7.273, 0.0, 0.0], [0.0, 10.286, 0.0], [0.0, 0.0, 64.0]], "symbols": "S S Zr S S Zr S S S S Zr S S Zr S S S S Zr S S Zr S S S S Zr S S Zr S S S S Zr S S Zr S S S S Zr S S Zr S S S S Zr S S Zr S S S S Zr S S Zr S S S S Zr S S Zr S S S S Zr S S Zr S S S S Zr S S Zr S S S S Zr S S Zr S S Al As In As Al As In As Al As In As Al As In As Al As In As Al As In As Al As In As Al As In As Al As In As Al As In As Al As In As Al As In As Al As In As Al As In As Al As In As Al As In As Al As In As Al As In As", "substrate_atoms": 96, "positions_from_the_learned_potential_A": [[0.91, 5.06, 7.0], [0.9, 1.98, 7.0], [2.73, 0.95, 8.57], [2.73, 3.52, 9.48], [0.91, 0.94, 10.44], [0.91, 3.52, 11.35], [2.73, 2.47, 12.91], [2.73, 4.54, 12.93], [0.91, 1.09, 15.95], [0.91, 3.15, 15.97], [2.73, 2.11, 17.53], [2.73, 4.68, 18.42], [0.91, 2.11, 19.4], [0.91, 4.68, 20.29], [2.73, 3.64, 21.85], [2.73, 0.56, 21.87], [0.91, 2.25, 24.89], [0.91, 4.31, 24.91], [2.73, 3.27, 26.47], [2.74, 0.7, 27.39], [0.92, 3.27, 28.34], [0.92, 0.7, 29.25], [2.73, 4.88, 30.92], [2.72, 1.77, 30.8], [0.91, 10.2, 7.0], [0.9, 7.12, 7.0], [2.73, 6.09, 8.57], [2.73, 8.66, 9.48], [0.91, 6.08, 10.44], [0.91, 8.66, 11.35], [2.73, 7.62, 12.91], [2.73, 9.68, 12.93], [0.91, 6.23, 15.95], [0.91, 8.29, 15.97], [2.73, 7.25, 17.53], [2.73, 9.82, 18.42], [0.91, 7.25, 19.4], [0.91, 9.82, 20.29], [2.73, 8.78, 21.85], [2.73, 5.7, 21.87], [0.91, 7.39, 24.89], [0.91, 9.46, 24.91], [2.73, 8.42, 26.47], [2.72, 5.84, 27.38], [0.91, 8.41, 28.34], [0.9, 5.84, 29.24], [2.73, 9.99, 30.86], [2.74, 6.94, 30.71], [4.55, 5.06, 7.0], [4.54, 1.98, 7.0], [6.36, 0.95, 8.57], [6.36, 3.52, 9.48], [4.54, 0.94, 10.44], [4.55, 3.52, 11.35], [6.36, 2.47, 12.91], [6.36, 4.54, 12.93], [4.55, 1.09, 15.95], [4.55, 3.15, 15.97], [6.36, 2.11, 17.53], [6.36, 4.68, 18.42], [4.55, 2.11, 19.4], [4.55, 4.68, 20.29], [6.36, 3.64, 21.85], [6.36, 0.56, 21.87], [4.55, 2.25, 24.89], [4.55, 4.31, 24.91], [6.36, 3.27, 26.47], [6.37, 0.71, 27.39], [4.54, 3.27, 28.34], [4.55, 0.71, 29.26], [6.34, 4.76, 30.71], [6.39, 1.71, 30.86], [4.55, 10.2, 7.0], [4.54, 7.12, 7.0], [6.36, 6.09, 8.57], [6.36, 8.66, 9.48], [4.54, 6.08, 10.44], [4.55, 8.66, 11.35], [6.36, 7.62, 12.91], [6.36, 9.68, 12.93], [4.55, 6.23, 15.95], [4.55, 8.29, 15.97], [6.36, 7.25, 17.53], [6.36, 9.82, 18.42], [4.55, 7.25, 19.4], [4.55, 9.82, 20.29], [6.36, 8.78, 21.85], [6.36, 5.7, 21.87], [4.55, 7.39, 24.89], [4.55, 9.46, 24.91], [6.36, 8.42, 26.47], [6.37, 5.85, 27.37], [4.55, 8.42, 28.34], [4.55, 5.84, 29.22], [6.37, 9.92, 30.8], [6.36, 6.81, 30.88], [3.34, 1.67, 56.27], [1.25, 0.57, 57.0], [0.05, 1.43, 54.8], [4.81, 0.63, 54.63], [3.65, 1.45, 52.6], [1.34, 0.52, 52.65], [0.02, 1.44, 50.57], [4.78, 0.65, 50.56], [3.66, 1.44, 48.51], [1.36, 0.49, 48.51], [0.02, 1.44, 46.45], [4.78, 0.65, 46.45], [3.66, 1.44, 44.39], [1.36, 0.49, 44.4], [0.02, 1.44, 42.34], [4.78, 0.65, 42.34], [3.66, 1.44, 40.28], [1.36, 0.49, 40.28], [0.02, 1.44, 38.23], [4.77, 0.66, 38.22], [3.67, 1.43, 36.12], [1.36, 0.49, 36.15], [6.96, 1.67, 34.55], [4.63, 0.76, 33.97], [5.76, 5.1, 56.27], [3.68, 4.0, 57.0], [2.47, 4.86, 54.8], [7.23, 4.06, 54.63], [6.07, 4.88, 52.6], [3.76, 3.94, 52.65], [2.45, 4.87, 50.57], [7.21, 4.08, 50.56], [6.09, 4.87, 48.51], [3.78, 3.92, 48.51], [2.45, 4.87, 46.45], [7.21, 4.08, 46.45], [6.09, 4.87, 44.39], [3.78, 3.92, 44.4], [2.45, 4.87, 42.34], [7.21, 4.08, 42.34], [6.09, 4.87, 40.28], [3.78, 3.92, 40.28], [2.46, 4.86, 38.22], [7.2, 4.08, 38.23], [6.12, 4.86, 36.13], [3.8, 3.92, 36.13], [2.16, 5.09, 34.48], [7.07, 4.18, 33.98], [0.92, 8.52, 56.27], [6.1, 7.43, 57.0], [4.9, 8.28, 54.8], [2.38, 7.49, 54.63], [1.23, 8.31, 52.6], [6.19, 7.37, 52.65], [4.87, 8.3, 50.57], [2.36, 7.51, 50.56], [1.24, 8.3, 48.51], [6.21, 7.35, 48.51], [4.87, 8.3, 46.45], [2.36, 7.51, 46.45], [1.24, 8.3, 44.39], [6.21, 7.35, 44.4], [4.87, 8.3, 42.34], [2.36, 7.51, 42.34], [1.24, 8.3, 40.28], [6.21, 7.35, 40.28], [4.87, 8.3, 38.23], [2.35, 7.51, 38.23], [1.25, 8.28, 36.14], [6.21, 7.35, 36.15], [4.54, 8.52, 34.53], [2.18, 7.63, 33.97]], "relaxed_positions_A": [[0.91, 5.06, 7.0], [0.9, 1.98, 7.0], [2.73, 0.95, 8.57], [2.73, 3.52, 9.48], [0.91, 0.94, 10.44], [0.91, 3.52, 11.35], [2.73, 2.47, 12.91], [2.73, 4.54, 12.93], [0.91, 1.09, 15.95], [0.91, 3.15, 15.97], [2.73, 2.11, 17.53], [2.73, 4.68, 18.42], [0.91, 2.11, 19.4], [0.91, 4.68, 20.29], [2.73, 3.64, 21.85], [2.73, 0.56, 21.87], [0.91, 2.25, 24.89], [0.91, 4.31, 24.91], [2.73, 3.27, 26.47], [2.73, 0.7, 27.38], [0.91, 3.27, 28.35], [0.92, 0.7, 29.25], [2.72, 4.89, 30.92], [2.73, 1.77, 30.79], [0.91, 10.2, 7.0], [0.9, 7.12, 7.0], [2.73, 6.09, 8.57], [2.73, 8.66, 9.48], [0.91, 6.08, 10.44], [0.91, 8.66, 11.35], [2.73, 7.62, 12.91], [2.73, 9.68, 12.93], [0.91, 6.23, 15.95], [0.91, 8.29, 15.97], [2.73, 7.25, 17.53], [2.73, 9.82, 18.42], [0.91, 7.25, 19.4], [0.91, 9.82, 20.29], [2.73, 8.78, 21.85], [2.73, 5.7, 21.87], [0.91, 7.39, 24.89], [0.91, 9.46, 24.91], [2.73, 8.42, 26.47], [2.72, 5.83, 27.37], [0.91, 8.41, 28.34], [0.9, 5.84, 29.24], [2.73, 9.99, 30.86], [2.74, 6.95, 30.7], [4.55, 5.06, 7.0], [4.54, 1.98, 7.0], [6.36, 0.95, 8.57], [6.36, 3.52, 9.48], [4.54, 0.94, 10.44], [4.55, 3.52, 11.35], [6.36, 2.47, 12.91], [6.36, 4.54, 12.93], [4.55, 1.09, 15.95], [4.55, 3.15, 15.97], [6.36, 2.11, 17.53], [6.36, 4.68, 18.42], [4.55, 2.11, 19.4], [4.55, 4.68, 20.29], [6.36, 3.64, 21.85], [6.36, 0.56, 21.87], [4.55, 2.25, 24.89], [4.55, 4.31, 24.91], [6.36, 3.27, 26.47], [6.37, 0.71, 27.38], [4.54, 3.27, 28.34], [4.55, 0.7, 29.25], [6.35, 4.75, 30.71], [6.38, 1.7, 30.86], [4.55, 10.2, 7.0], [4.54, 7.12, 7.0], [6.36, 6.09, 8.57], [6.36, 8.66, 9.48], [4.54, 6.08, 10.44], [4.55, 8.66, 11.35], [6.36, 7.62, 12.91], [6.36, 9.68, 12.93], [4.55, 6.23, 15.95], [4.55, 8.29, 15.97], [6.36, 7.25, 17.53], [6.36, 9.82, 18.42], [4.55, 7.25, 19.4], [4.55, 9.82, 20.29], [6.36, 8.78, 21.85], [6.36, 5.7, 21.87], [4.55, 7.39, 24.89], [4.55, 9.46, 24.91], [6.36, 8.42, 26.47], [6.37, 5.86, 27.36], [4.55, 8.42, 28.34], [4.55, 5.84, 29.23], [6.37, 9.91, 30.79], [6.37, 6.81, 30.9], [3.33, 1.68, 56.27], [1.25, 0.58, 57.01], [0.04, 1.44, 54.8], [4.8, 0.64, 54.63], [3.64, 1.46, 52.6], [1.33, 0.52, 52.65], [0.02, 1.45, 50.57], [4.78, 0.66, 50.57], [3.65, 1.45, 48.51], [1.35, 0.5, 48.51], [0.02, 1.45, 46.46], [4.78, 0.66, 46.45], [3.65, 1.45, 44.4], [1.35, 0.5, 44.4], [0.02, 1.45, 42.34], [4.78, 0.66, 42.34], [3.65, 1.45, 40.28], [1.35, 0.5, 40.28], [0.02, 1.44, 38.23], [4.77, 0.66, 38.22], [3.68, 1.43, 36.12], [1.36, 0.49, 36.15], [6.97, 1.67, 34.55], [4.62, 0.76, 33.97], [5.76, 5.1, 56.27], [3.67, 4.01, 57.01], [2.47, 4.86, 54.8], [7.22, 4.07, 54.63], [6.07, 4.89, 52.6], [3.76, 3.95, 52.65], [2.44, 4.88, 50.57], [7.2, 4.09, 50.57], [6.08, 4.87, 48.51], [3.77, 3.93, 48.51], [2.44, 4.88, 46.46], [7.2, 4.09, 46.45], [6.08, 4.87, 44.4], [3.77, 3.93, 44.4], [2.44, 4.88, 42.34], [7.2, 4.09, 42.34], [6.08, 4.87, 40.28], [3.77, 3.93, 40.28], [2.45, 4.87, 38.22], [7.2, 4.08, 38.23], [6.11, 4.86, 36.13], [3.79, 3.93, 36.14], [2.15, 5.1, 34.5], [7.06, 4.18, 33.98], [0.91, 8.53, 56.27], [6.09, 7.44, 57.01], [4.89, 8.29, 54.8], [2.38, 7.5, 54.63], [1.22, 8.32, 52.6], [6.18, 7.38, 52.65], [4.87, 8.3, 50.57], [2.35, 7.52, 50.57], [1.23, 8.3, 48.51], [6.2, 7.36, 48.51], [4.87, 8.3, 46.46], [2.35, 7.52, 46.45], [1.23, 8.3, 44.4], [6.2, 7.36, 44.4], [4.87, 8.3, 42.34], [2.35, 7.52, 42.34], [1.23, 8.3, 40.28], [6.2, 7.36, 40.28], [4.87, 8.3, 38.23], [2.34, 7.51, 38.23], [1.25, 8.28, 36.14], [6.21, 7.35, 36.15], [4.54, 8.53, 34.54], [2.19, 7.63, 33.96]], "largest_force_eV_per_A": 0.021}, "run_times": ["structure search with the learned potential PET-MAD and D3 (168 atoms): 314 s on 16 vCPUs (AMD EPYC).", "r²SCAN+rVV10 potentials and edges of a bulk crystal in our DFT code, 2 runs (4 to 8 atoms): 4 to 8 s each on 16 vCPUs (AMD EPYC).", "HSE06 band edges of a bulk crystal in our DFT code, 2 runs (4 to 8 atoms): 7 to 9 s each on 16 vCPUs (AMD EPYC).", "r²SCAN+rVV10 relaxation of a slab in our DFT code, 5 runs (72 to 168 atoms): 40 to 373 s each on 16 vCPUs (AMD EPYC, Intel Xeon).", "r²SCAN+rVV10 single point of a slab in our DFT code, 5 runs (72 to 168 atoms): 26 to 382 s each on 16 vCPUs (AMD EPYC, Intel Xeon)."]}